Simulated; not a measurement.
{"series": "Wet etching by OH⁻ with N(CH₃)₄⁺, with 3 further water molecules: Si–H, with F or SiH₃ on the centre", "what_changes": "the number of SiH₃ groups on the centre", "about": "These values are gathered from the members' own records, and the series may have further members that aren't given here. A pair of members is compared in the methods that have both. The methods disagree on it if two put it in opposite orders, each by more than any stated margin, and it's otherwise too close to tell if one is within that margin. Signs are counted likewise. A percentage is null where the mean size is within the margin. Agreement between methods doesn't show that they're right.", "quantities": [{"quantity": "the free-energy barrier at 25 °C, in kJ/mol, as the largest rise from the separate reactants, their complex or an intermediate", "methods_and_checks": ["Each cluster is a free molecule, whose name gives the bond that breaks after a dash, or as atoms 1 and 2 of its SMILES, and one step's rate isn't a film's etch rate. The functionals' values are def2-TZVPD single points by PySCF 2.15.1, in SMD water unless another continuum is named, on B3LYP-D4's structures, which a learned potential proposed, and with B3LYP-D4's vibrations. Any CCSD(T) is Psi4 1.11's DLPNO, with MP2's correction to the basis limit and ωB97M-V's solvation. The separate reactants are the cluster alone, and the etchant with its waters, each at 1 mol/L but for water, which is pure. Every method's barrier is along the path whose top is the lowest found by ωB97M-V, though it may start from a minimum beside that path, and every method's highest free energy is on that same path, which needn't be the lowest by the other methods. These calculations missed their check against measurements. ωB97M-V's barriers are 13 kJ/mol (17%) off on average for molecules in water, and order 49 of 53 clearly different pairs rightly, but its differences are about as far off as the measured ones are large. Against films' etch rates it's 27 kJ/mol (30%) off for Si, Ge and their compounds, and 44 (54%) too low for metals' oxides. It orders only 24 of 35 clear pairs of films rightly, and wrongly makes nitride faster than silica in dilute HF, and Ge slower than Si in H₂O₂.", "Water's own path also runs in such a bath, so a barrier above water's doesn't mean that this etchant slows the step.", "The etchant's parts start together, and the cost of bringing them together from a dilute bath is left out."], "members": [{"member": "SiF₃–H", "note": "Associative. Its zero leaves out the coming together of C₄H₁₂N⁺ and OH⁻ from a dilute bath, whose free energy is +6 kJ/mol by ωB97M-V at 1 mol/L, from three waters round each. Its record lists a doubt.", "ωB97M-V": 101.0, "PBE0-D3(BJ)": 93.9, "r²SCAN-D4": 81.1, "LC-ωPBE-D3(BJ)": 98.8, "ωB97M-V in C-PCM": 110.2}, {"member": "Si(SiH₃)F₂–H", "note": "Associative. Its zero leaves out the coming together of C₄H₁₂N⁺ and OH⁻ from a dilute bath, whose free energy is +6 kJ/mol by ωB97M-V at 1 mol/L, from three waters round each. Its record lists a doubt.", "ωB97M-V": 66.0, "PBE0-D3(BJ)": 56.0, "r²SCAN-D4": 49.1, "LC-ωPBE-D3(BJ)": 68.7, "ωB97M-V in C-PCM": 67.5}, {"member": "Si(SiH₃)₂F–H", "note": "Associative. Its zero leaves out the coming together of C₄H₁₂N⁺ and OH⁻ from a dilute bath, whose free energy is +6 kJ/mol by ωB97M-V at 1 mol/L, from three waters round each.", "ωB97M-V": 53.1, "PBE0-D3(BJ)": 36.9, "r²SCAN-D4": 30.7, "LC-ωPBE-D3(BJ)": 50.1, "ωB97M-V in C-PCM": 43.4}, {"member": "Si(SiH₃)₃–H", "note": "Associative. Its zero leaves out the coming together of C₄H₁₂N⁺ and OH⁻ from a dilute bath, whose free energy is +6 kJ/mol by ωB97M-V at 1 mol/L, from three waters round each.", "ωB97M-V": 74.9, "PBE0-D3(BJ)": 72.1, "r²SCAN-D4": 69.2, "LC-ωPBE-D3(BJ)": 80.4, "ωB97M-V in C-PCM": 68.4}], "agreement": {"margin": 4.0, "all methods": {"on_each_member's_sign": {"agree": 4, "disagree": 0}, "on_each_pair's_order": {"agree": 5, "disagree": 0, "too_close_to_tell": 1}}, "PBE0-D3(BJ) against ωB97M-V": {"on_each_member's_sign": {"agree": 4, "disagree": 0}, "on_each_pair's_order": {"agree": 6, "disagree": 0}, "mean_difference": -9.03, "mean_absolute_difference_as_percent_of_the_mean_size": 12.2, "mean_absolute_difference_in_changes_between_members_as_percent_of_their_mean_size": 28.2}, "r²SCAN-D4 against ωB97M-V": {"on_each_member's_sign": {"agree": 4, "disagree": 0}, "on_each_pair's_order": {"agree": 6, "disagree": 0}, "mean_difference": -16.2, "mean_absolute_difference_as_percent_of_the_mean_size": 22.0, "mean_absolute_difference_in_changes_between_members_as_percent_of_their_mean_size": 34.8}, "LC-ωPBE-D3(BJ) against ωB97M-V": {"on_each_member's_sign": {"agree": 4, "disagree": 0}, "on_each_pair's_order": {"agree": 6, "disagree": 0}, "mean_difference": 0.75, "mean_absolute_difference_as_percent_of_the_mean_size": 4.5, "mean_absolute_difference_in_changes_between_members_as_percent_of_their_mean_size": 19.9}, "ωB97M-V in C-PCM against ωB97M-V": {"on_each_member's_sign": {"agree": 4, "disagree": 0}, "on_each_pair's_order": {"agree": 5, "disagree": 0, "too_close_to_tell": 1}, "mean_difference": -1.38, "mean_absolute_difference_as_percent_of_the_mean_size": 9.1, "mean_absolute_difference_in_changes_between_members_as_percent_of_their_mean_size": 42.4}}}, {"quantity": "the path's highest free energy above the separate reactants at 25 °C, in kJ/mol", "methods_and_checks": ["Each cluster is a free molecule, whose name gives the bond that breaks after a dash, or as atoms 1 and 2 of its SMILES, and one step's rate isn't a film's etch rate. The functionals' values are def2-TZVPD single points by PySCF 2.15.1, in SMD water unless another continuum is named, on B3LYP-D4's structures, which a learned potential proposed, and with B3LYP-D4's vibrations. Any CCSD(T) is Psi4 1.11's DLPNO, with MP2's correction to the basis limit and ωB97M-V's solvation. The separate reactants are the cluster alone, and the etchant with its waters, each at 1 mol/L but for water, which is pure. Every method's barrier is along the path whose top is the lowest found by ωB97M-V, though it may start from a minimum beside that path, and every method's highest free energy is on that same path, which needn't be the lowest by the other methods. These calculations missed their check against measurements. ωB97M-V's barriers are 13 kJ/mol (17%) off on average for molecules in water, and order 49 of 53 clearly different pairs rightly, but its differences are about as far off as the measured ones are large. Against films' etch rates it's 27 kJ/mol (30%) off for Si, Ge and their compounds, and 44 (54%) too low for metals' oxides. It orders only 24 of 35 clear pairs of films rightly, and wrongly makes nitride faster than silica in dilute HF, and Ge slower than Si in H₂O₂.", "Water's own path also runs in such a bath, so a barrier above water's doesn't mean that this etchant slows the step.", "The etchant's parts start together, and the cost of bringing them together from a dilute bath is left out."], "members": [{"member": "SiF₃–H", "ωB97M-V": 25.3, "PBE0-D3(BJ)": 28.0, "r²SCAN-D4": 23.5, "LC-ωPBE-D3(BJ)": 28.4, "ωB97M-V in C-PCM": 28.2}, {"member": "Si(SiH₃)F₂–H", "ωB97M-V": 28.7, "PBE0-D3(BJ)": 30.3, "r²SCAN-D4": 28.7, "LC-ωPBE-D3(BJ)": 31.5, "ωB97M-V in C-PCM": 34.2}, {"member": "Si(SiH₃)₂F–H", "ωB97M-V": 25.5, "PBE0-D3(BJ)": 23.1, "r²SCAN-D4": 23.9, "LC-ωPBE-D3(BJ)": 27.7, "ωB97M-V in C-PCM": 27.4}, {"member": "Si(SiH₃)₃–H", "ωB97M-V": 74.9, "PBE0-D3(BJ)": 72.1, "r²SCAN-D4": 69.2, "LC-ωPBE-D3(BJ)": 80.4, "ωB97M-V in C-PCM": 68.4}], "agreement": {"margin": 4.0, "all methods": {"on_each_member's_sign": {"agree": 4, "disagree": 0}, "on_each_pair's_order": {"agree": 3, "disagree": 0, "too_close_to_tell": 3}}, "PBE0-D3(BJ) against ωB97M-V": {"on_each_member's_sign": {"agree": 4, "disagree": 0}, "on_each_pair's_order": {"agree": 3, "disagree": 0, "too_close_to_tell": 3}, "mean_difference": -0.225, "mean_absolute_difference_as_percent_of_the_mean_size": 6.2, "mean_absolute_difference_in_changes_between_members_as_percent_of_their_mean_size": 13.5}, "r²SCAN-D4 against ωB97M-V": {"on_each_member's_sign": {"agree": 4, "disagree": 0}, "on_each_pair's_order": {"agree": 3, "disagree": 0, "too_close_to_tell": 3}, "mean_difference": -2.28, "mean_absolute_difference_as_percent_of_the_mean_size": 5.9, "mean_absolute_difference_in_changes_between_members_as_percent_of_their_mean_size": 11.4}, "LC-ωPBE-D3(BJ) against ωB97M-V": {"on_each_member's_sign": {"agree": 4, "disagree": 0}, "on_each_pair's_order": {"agree": 3, "disagree": 0, "too_close_to_tell": 3}, "mean_difference": 3.4, "mean_absolute_difference_as_percent_of_the_mean_size": 8.8, "mean_absolute_difference_in_changes_between_members_as_percent_of_their_mean_size": 6.7}, "ωB97M-V in C-PCM against ωB97M-V": {"on_each_member's_sign": {"agree": 4, "disagree": 0}, "on_each_pair's_order": {"agree": 3, "disagree": 0, "too_close_to_tell": 3}, "mean_difference": 0.95, "mean_absolute_difference_as_percent_of_the_mean_size": 10.9, "mean_absolute_difference_in_changes_between_members_as_percent_of_their_mean_size": 24.3}}}]}